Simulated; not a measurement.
{"film": "amorphous In–Ga–Zn oxide (In:Ga:Zn = 5:1:6)", "defect": "one added F", "series": "Added F atoms in amorphous In–Ga–Zn oxide (In:Ga:Zn = 5:1:6), from site to site", "method": "Plane-wave PAW DFT in our DFT code, at the one k-point (¼, ¼, ¼) and at the film's own fixed lattice. r²SCAN found the structures, with the middle of a smooth cutoff at 330 eV in the searches and then at 540 eV. HSE06, DD-PBE0 and HISS are single points at those structures, at 510 eV. DD-PBE0 has 1/ε∞ = 0.256 of exact exchange, by the film's calculated ε∞, and HISS is a double range-separated hybrid. An even number of electrons was relaxed without spin, and then tested for a lower magnetic state in r²SCAN, but not in the hybrids. \"HSE06, relaxed\" is no single point, but has each structure converged again in HSE06. At each charge DFT relaxed starting structures about the site. Where a first round of those gave a form of the wanted sort, with an even number of electrons, a learned potential proposed more. The lowest form of that sort was taken, which needn't be the lowest in the cell. Where hops were searched, it then settled, step by step, into any lower minimum that it reaches with its charge kept, either over less than 0.2 eV or, if that minimum is no hop away, by a way no higher than its lowest hop. The film wasn't annealed about it. Only the ion F⁻ was searched, between the film's atoms or in the place of an O that it pushes out. The first starts lay within about 3.5 Å of the chosen O, and were followed wherever they relaxed to. A hop moves the defect by over 1.5 Å, or changes which anions are bonded to each other. It keeps its charge all the way, and in r²SCAN has a barrier back of at least 0.15 eV. Ways on which the charge leaves for a band weren't aimed at, and don't count. A move of under 2.5 Å counts only if the ion both loses a metal and gains one. Changing places with an O was hardly searched. A hop may only cross the void that it's in, and leaving that can take several times as much, so the lowest doesn't show how mobile it is. A hop's barrier is r²SCAN's highest saddle over the start, with no zero-point energy or correction for images. Where it has several, those within 0.1 eV of that one were tested too, and some lower ones, as where its prefactor is large. Its rate adds the waiting time over any of them that lengthens the wait by a quarter or more in some method. An untested one may still be the slowest. A rate is along that one way, and counts no time in any minimum but the start. A hop's end may fall further. A single hop may be undone, so these aren't the activation energies of diffusion. Climbing-image nudged elastic bands (NEBs) ran towards the likeliest neighbouring minima. A saddle was sought at each hump, and any that converged was relaxed down both sides, until saddles, or NEBs with no hump, joined the two ends, or a few rounds had run. The lowest hops found are given, with each sort of end in turn. Rates are from harmonic transition-state theory with quantum modes and no thermal expansion, times Skodje and Truhlar's tunnelling factor for a parabolic barrier. A prefactor is one saddle's rate divided by exp(−barrier/kT), so it includes the zero-point energy, which the barrier leaves out. Every method's rate has r²SCAN's prefactor, in which any other mode within 15 cm⁻¹ of zero counts as 15. The modes are the whole cell's, at the lower cutoff. Structures and charges are r²SCAN's. A way that was still unjoined after a few rounds of NEBs was dropped, unless those put it under every joined hop, in which case more were run. In, Ga and Zn count as bonded to O, F or N within 2.65, 2.35 and 2.5 Å, and to Cl within 0.35 more. Two anions are bonded within 2.1 Å, or 2.3 with Cl. A metal's count of O leaves out an added O₂. Its bond to O is broken or made if it passes that length by 0.15 Å on both sides.", "film's_making": "The film is modelled by 7 cubic, periodic and stoichiometric cells of 162 atoms, with no surface and no hydrogen of their own. A learned potential cooled each from a melt, at 10 K/ps from 1,900 to 700 K, at no pressure. 1 more of this film's cells was dropped for beginning to crystallise. r²SCAN relaxed the cells to zero pressure, though a cube keeps a shear stress of about 1 GPa, and aged them: it put a vacancy (neutral, and +2) or a proton at each O, or a hydride beside each metal atom, relaxed, undid that and relaxed again, and kept any form that was over 0.04 eV lower with no O–O or metal–metal bond. A wider search can still find lower ones. A sputtered or ALD film isn't made so, and its structure may differ.", "known_errors": "At 14 sites of seven such defects in two compositions, r²SCAN's search was repeated with about twice the starts and paths. Two, of F and Cl in an O's place, found lower starts and hadn't ended. Of the others' 14 lowest barriers, eight stayed within 0.05 eV, and six fell, by 3 to 23%, so a lower hop is often missed. Converged again in cells four times as large, in r²SCAN at the lower cutoff, 13 barriers moved by 0.06 eV (root mean square; 4% of their mean), and one of them by about 20%. Another, which moves 26 atoms, didn't converge there. At the same structures, 94 r²SCAN barriers, none of them O₂'s, differed in VASP by 0.05 eV (root mean square; 4% of their mean), and the oxide ion's by 9%. Against the RPA at the same structures, 131 barriers of F, Cl, N₂ and the oxide ion differed by 8% in r²SCAN, 4% in HSE06, 5% in DD-PBE0 and 14% in HISS (root mean squares, over their mean of 1.3 eV). These defects' prefactors weren't tested, and nor was the harmonic approximation.", "lab_check": "We know of no measured barrier or rate that is surely this defect's, so these values are unchecked.", "cell": {"atoms": "In30 Ga6 Zn36 O90", "side_Å": 12.78, "film's_density_g/cm³": 6.14}, "site": "cell 3, site 97, an O that was chosen at random, apart from its cell's others", "charges": [{"charge": "−1", "start": {"it_is": "a fluoride ion", "its_anions": [{"atom": "F", "its_metals_(and_how_many_O_each_has)": "Zn at 1.95 Å (3 O), Zn at 1.97 Å (3 O)", "Bader_charge_e": -0.79}]}, "search": "42 relaxations at neighbouring places, 39 NEBs and 44 saddles, some of which may be the same", "hops": [{"hop": "F moves to another place", "its_move_Å": 1.75, "its_metals": {"kept": "Zn", "lost": "Zn", "gained": "Zn2"}, "saddles_on_the_way": 3, "film's_change": {"furthest_move": "F by 1.75 Å", "move_over_0.5_Å": "1 F, 10 O, 3 Zn and 4 In", "bonds_broken": "5 In–O and 4 Zn–O", "bonds_made": "4 In–O and 5 Zn–O"}, "saddle": {"its_unstable_mode_moves_most": "O", "its_anions": [{"atom": "F", "its_metals_(and_how_many_O_each_has)": "Zn at 2.10 Å (4 O), Zn at 2.16 Å (4 O), Zn at 2.21 Å (4 O)", "Bader_charge_e": -0.8}], "moving_O's_metals": "Zn at 1.93 Å (4 O), Zn at 1.95 Å (4 O), Zn at 2.31 Å (4 O), In at 2.41 Å (6 O)", "atoms_within_3.5_Å_of_the_moving_O_xyz": "O 0.00 0.00 0.00; Zn -1.74 -0.77 0.29; Zn 0.34 0.83 -1.73; Zn -1.14 1.96 0.42; In 2.06 -1.10 0.57; F -1.02 0.86 2.34; O 2.54 0.83 1.28; Zn 1.05 0.82 2.72; O -0.73 2.52 -1.58; O 2.20 -1.53 -1.53; O -2.53 -0.83 -1.72; O 1.24 -1.20 2.66; O 2.14 1.63 -1.88; O 0.03 -0.32 -3.29; O -2.01 -2.73 0.41; Zn 2.58 2.25 -0.02", "imaginary_wavenumber_cm⁻¹": 88}, "end": {"it_is": "a fluoride ion", "its_anions": [{"atom": "F", "its_metals_(and_how_many_O_each_has)": "Zn at 2.11 Å (3 O), Zn at 2.12 Å (4 O), Zn at 2.23 Å (4 O)", "Bader_charge_e": -0.81}]}, "end_over_the_start_eV": {"r²SCAN": 0.03, "HSE06": -0.11, "DD-PBE0": -0.11, "HISS": -0.22, "HSE06, relaxed": -0.11}, "barrier_eV": {"r²SCAN": 0.46, "HSE06": 0.43, "DD-PBE0": 0.43, "HISS": 0.43, "HSE06, relaxed": 0.43}, "barrier's_range_across_methods": {"eV": 0.04, "percent_of_their_mean": 8}, "zero-point_change_eV": -0.02, "rates": {"100 °C": {"prefactor_THz": 16.0, "log10_of_the_rate_per_second": {"r²SCAN": 7.0, "HSE06": 7.5, "DD-PBE0": 7.4, "HISS": 7.5, "HSE06, relaxed": 7.4}, "range_in_decades": 0.5}, "250 °C": {"prefactor_THz": 16.0, "log10_of_the_rate_per_second": {"r²SCAN": 8.8, "HSE06": 9.1, "DD-PBE0": 9.0, "HISS": 9.1, "HSE06, relaxed": 9.1}, "range_in_decades": 0.3}, "400 °C": {"prefactor_THz": 16.0, "log10_of_the_rate_per_second": {"r²SCAN": 9.8, "HSE06": 10.0, "DD-PBE0": 10.0, "HISS": 10.0, "HSE06, relaxed": 10.0}, "range_in_decades": 0.3}}, "notes": ["Much of the cell rearranges on the way, so its barrier and prefactor may depend strongly on the cell's size."]}, {"hop": "F moves to another place", "its_move_Å": 2.37, "its_metals": {"kept": "Zn", "lost": "Zn", "gained": "Zn2"}, "saddles_on_the_way": 1, "film's_change": {"furthest_move": "F by 2.37 Å", "move_over_0.5_Å": "1 F, 3 O and 2 In", "bonds_broken": "4 In–O and 2 Zn–O", "bonds_made": "1 In–O and 2 Zn–O"}, "saddle": {"its_unstable_mode_moves_most": "F", "its_anions": [{"atom": "F", "its_metals_(and_how_many_O_each_has)": "Zn at 1.95 Å (3 O), Zn at 2.14 Å (4 O), Zn at 2.30 Å (4 O), Zn at 2.48 Å (4 O)", "Bader_charge_e": -0.81}], "atoms_within_3.5_Å_of_the_moving_F_xyz": "F 0.00 0.00 0.00; Zn -0.29 -0.93 1.69; Zn 1.55 0.56 -1.37; Zn -0.68 2.02 0.84; Zn -2.15 0.21 -1.21; O 0.11 2.25 -1.05; O -1.21 -1.70 -1.56; O -0.82 0.75 2.47; O 2.34 -1.20 -0.78; O -2.40 1.81 -0.06; O 0.07 -2.79 1.13; In 0.87 -2.74 -0.93; O 1.53 -0.86 2.50; Zn 3.00 -0.67 1.09; O 0.90 0.17 -3.30", "imaginary_wavenumber_cm⁻¹": 62}, "end": {"it_is": "a fluoride ion", "its_anions": [{"atom": "F", "its_metals_(and_how_many_O_each_has)": "Zn at 1.99 Å (3 O), Zn at 2.12 Å (4 O), Zn at 2.22 Å (4 O)", "Bader_charge_e": -0.8}]}, "end_over_the_start_eV": {"r²SCAN": 0.56, "HSE06": 0.44, "DD-PBE0": 0.43, "HISS": 0.31, "HSE06, relaxed": 0.43}, "barrier_eV": {"r²SCAN": 0.85, "HSE06": 0.85, "DD-PBE0": 0.84, "HISS": 0.83, "HSE06, relaxed": 0.86}, "barrier's_range_across_methods": {"eV": 0.03, "percent_of_their_mean": 4}, "zero-point_change_eV": -0.01, "rates": {"100 °C": {"prefactor_THz": 5.8, "log10_of_the_rate_per_second": {"r²SCAN": 1.3, "HSE06": 1.3, "DD-PBE0": 1.4, "HISS": 1.6, "HSE06, relaxed": 1.1}, "range_in_decades": 0.4}, "250 °C": {"prefactor_THz": 5.9, "log10_of_the_rate_per_second": {"r²SCAN": 4.6, "HSE06": 4.6, "DD-PBE0": 4.6, "HISS": 4.8, "HSE06, relaxed": 4.5}, "range_in_decades": 0.3}, "400 °C": {"prefactor_THz": 6.0, "log10_of_the_rate_per_second": {"r²SCAN": 6.4, "HSE06": 6.4, "DD-PBE0": 6.5, "HISS": 6.6, "HSE06, relaxed": 6.3}, "range_in_decades": 0.2}}}]}], "note_on_the_runs": "A run of rough relaxations has up to four, with the time of all and the steps of the longest.", "run_times": ["rough r²SCAN relaxations of a search, in our DFT code, 12 runs (163 atoms): 85 to 2,033 s each on 4 vCPUs (AMD EPYC, Intel Xeon).", "rough r²SCAN bands, with their saddles and descents, in our DFT code, 39 runs (163 atoms): 351 to 5,423 s each on 4 vCPUs (AMD EPYC, Intel Xeon).", "r²SCAN saddle search and single point, in our DFT code, 2 runs (163 atoms): 294 to 304 s each on 8 vCPUs (Intel Xeon).", "single points in HSE06, DD-PBE0, HISS, with the search for lower states, in our DFT code, 4 runs (163 atoms): 39 to 60 s each on one H100.", "HSE06 saddle search and single point, in our DFT code, 2 runs (163 atoms): 30 to 35 s each on one H100.", "r²SCAN relaxation and single point, in our DFT code, 2 runs (163 atoms): 243 to 251 s each on 8 vCPUs (Intel Xeon).", "HSE06 relaxation and single point, in our DFT code, 2 runs (163 atoms): 22 to 23 s each on one H100.", "the whole cell's rough r²SCAN force constants, by finite differences, in our DFT code, 3 runs (163 atoms): 191 to 228 s each on one H100."]}